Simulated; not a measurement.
{"what": "the Ga 2p XPS line, atom by atom", "series": ["the Ga 2p line in this stack, by the atom's bonds and depth, with typical atoms of the commonest and the most unlike bondings", "the core lines of amorphous HfO₂ on amorphous InGa₃Zn₂O₈ and of stacks made from the same glass, by the channel's share of In among In and Ga"], "stack": "amorphous HfO₂ on amorphous InGa₃Zn₂O₈", "model": "The clean cell has 260 atoms and is 11.0 × 11.0 Å in the plane. It repeats 14 Å of amorphous InGa₃Zn₂O₈ and 12 Å of amorphous HfO₂, with no vacuum. The periodic stack has 14 Å of amorphous InGa₃Zn₂O₈ and 12 Å of amorphous HfO₂, with two abrupt interfaces and no hydrogen. Both glasses were melted and quenched together, with walls to keep their cations from mixing, on the learned potential NEP89, and then annealed on the learned potential PET-MAD, while a restraint kept the layers from polarising along the normal. This one was chosen from 8 that r²SCAN relaxed, by their energies, gaps, built-in fields and odd coordinations. It was quenched as InGaZnO₄, and Ga then replaced half of the In, evenly in depth and on the sites with fewer neighbours. r²SCAN aged it by keeping whichever of 601 local disturbances lowered it, and relaxed its atoms and its period at a fixed area. The glass rearranged on that replacement, with atoms moving by up to 2.3 Å, so a site may have other neighbours than in the InGaZnO₄ stack. It is one model of many possible local structures.", "method": "XPS binding energies by ΔSCF in VASP 6.6.1, with plane waves to 420 eV and PAW potentials, in the screened hybrid HSE06, the meta-GGA r²SCAN and the GGA PBEsol, each self-consistent. A binding energy is the total energy with one core electron taken from one atom, less the ground state's, with the atoms held. The valence electrons relax about the hole. The hole is spherical and has no spin, and the other core electrons are frozen, so there are no multiplets, spin–orbit splittings, satellites or widths. The structures were relaxed beforehand in our DFT code's HSE06. The runs have the one k-point (¼, ¼, ¼). The electron leaves the cell, and the hole's periodic images are removed by this study's own solution of Komsa and Pasquarello's model, with the layers' calculated optical permittivities. That leaves a lone hole at its nearest interface, with the thick layer on each side going on for ever, and with any layer of under 8.5 Å between them as it is. No layer has free carriers. The PAW files are Ga_d, Hf_sv_GW, In_d, O and Zn. VASP's warning from BRMIX comes once, as a charged cell's run starts from neutral atoms' densities, and is harmless there. Where mixing didn't settle, a run went on by direct minimisation, and any error from FEXCP is that first try's.", "known_errors": "Against measurements, this study's HSE06 values (r²SCAN's at metals) were off on average by 0.32 eV (28.4%) in 55 shifts of atoms at interfaces or defects (with the right sign in 50 of the 51 of 0.3 eV or more), 0.33 eV (12.1%) in 16 shifts between layers (with the right sign in 16 of the 16 of 0.3 eV or more) and 0.42 eV (42% of a typical shift of 1 eV) in 38 lines counted from another element's or from a metal's Fermi level. Our marks are 25% with nine right signs in ten for each of the first two groups, and 0.5 eV for the third. By those, the first misses. Without GeO₂'s values, whose miss led us to change Ge's PAW file, the first group was 0.29 eV (26.6%) off, and the first misses. 49 more measured values have no calculated one. A measured peak's assignment to a bonding is itself often inferred, and some were measured on another shell, as Ga's and Ge's 3d. Of the shifts in the first two groups, Ga's 6 were 0.39 eV (55%) off, too small. As a test of the frozen core, HSE06's shifts between gas molecules were set against all-electron ΔSCF in PySCF: Ga 2p was, on average over 2 shifts, 0.08 eV (5%) too large. In r²SCAN, a cell of twice the area moved six shifts in three clean stacks by up to 0.04 eV (4% of a shift of 1 eV), and a 4 × 4 mesh of k-points by up to 0.01. A shift between two layers includes this model's interface dipole. Its error can only be judged from the band offsets, which have the functional's own error too.", "conventions": "A shift is positive where the binding energy is higher, and counts from a layer's mean line in the clean stack: Ga 2p from that of the amorphous InGa₃Zn₂O₈. A mean line is that of the layer's regular inner atoms, with their mean initial state and the mean screening of up to three of them. A shift's initial-state part is that of the core's Kohn–Sham level in the ground state, and its final-state part is the rest, which comes from how the hole is screened. Where both layers have an element, each atom's shift counts from the layer in which it lies. No shift between the two layers is given, since this model's interface dipole is probably far from a real stack's. Each binding energy is calculated as a difference from the same line in a gas. A shift uses no measured value. The valence edge of amorphous InGa₃Zn₂O₈ is its bulk's, at the layer's middle in the clean stack, in each functional's own bands, and a crystal's includes spin–orbit coupling. Its distance from this cell's last filled level is our DFT code's, with r²SCAN's for PBEsol. A measurement from the Fermi level is higher by that level's height over the edge. An IAO charge is an atom's charge in our DFT code's intrinsic atomic orbitals, in HSE06, without the hole. Atoms keep their numbers in the clean stack. A depth counts from the plane that divides two layers, which an interface's own atoms can lie on either side of. Interface 1 is amorphous InGa₃Zn₂O₈ under amorphous HfO₂. Interface 2 is amorphous InGa₃Zn₂O₈ over amorphous HfO₂.", "mean_lines": [{"line": "Ga 2p", "layer": "amorphous InGa₃Zn₂O₈", "inner_atoms": 17, "of_which_a_hole_counts_in_the_mean": 3, "shift_eV": "the zero", "Ga 2p binding energy from the valence edge of amorphous InGa₃Zn₂O₈, less that of gaseous GaCl₃ from the vacuum, eV": {"HSE06": -11.01, "r²SCAN": -10.26, "PBEsol": -10.03}, "standard_deviation_of_their_initial_state_shifts_in_PBEsol_eV": 0.29, "slope_of_the_layer's_initial_state_shifts_along_z_in_PBEsol_eV_per_nm": 0.4, "part of the line that is screening by the other layers, in the continuum model, eV": -0.01}], "atoms_with_a_hole": [{"atom": "Ga17", "place": "6.5 Å into the amorphous InGa₃Zn₂O₈ from interface 1", "bonds_angstrom": {"O236": 1.816, "O121": 1.822, "O65": 1.845, "O122": 1.86}, "iao_charge": 1.08, "Ga 2p shift, eV": {"HSE06": 0.0, "r²SCAN": 0.01, "PBEsol": 0.02}, "parts_of_PBEsol's_shift_eV": {"initial_state": 0.03, "final_state": -0.01}}, {"atom": "Ga2", "place": "2.2 Å into the amorphous InGa₃Zn₂O₈ from interface 1", "bonds_angstrom": {"O78": 1.887, "O90": 1.919, "O212": 1.961, "O249": 1.991, "O195": 2.089, "O91": 2.298}, "iao_charge": 1.06, "Ga 2p shift, eV": {"HSE06": -0.26, "r²SCAN": -0.26, "PBEsol": -0.24}, "parts_of_PBEsol's_shift_eV": {"initial_state": -0.28, "final_state": 0.04}}, {"atom": "Ga7", "place": "0.2 Å into the amorphous InGa₃Zn₂O₈ from interface 2", "bonds_angstrom": {"O133": 1.89, "O225": 1.904, "O74": 1.908, "O224": 1.961, "O107": 2.028}, "iao_charge": 1.06, "Ga 2p shift, eV": {"HSE06": -0.04, "r²SCAN": -0.05, "PBEsol": -0.05}, "parts_of_PBEsol's_shift_eV": {"initial_state": -0.04, "final_state": -0.01}}, {"atom": "Ga36", "place": "3.9 Å into the amorphous InGa₃Zn₂O₈ from interface 2", "bonds_angstrom": {"O220": 1.837, "O222": 1.847, "O181": 1.87, "O69": 1.873}, "iao_charge": 1.08, "Ga 2p shift, eV": {"HSE06": -0.48, "r²SCAN": -0.44, "PBEsol": -0.41}, "parts_of_PBEsol's_shift_eV": {"initial_state": -0.41, "final_state": 0.0}}, {"atom": "Ga14", "place": "6.8 Å into the amorphous InGa₃Zn₂O₈ from interface 2", "bonds_angstrom": {"O188": 1.846, "O185": 1.89, "O124": 1.912, "O236": 1.962, "O115": 2.215}, "iao_charge": 1.1, "Ga 2p shift, eV": {"HSE06": 0.34, "r²SCAN": 0.33, "PBEsol": 0.3}, "parts_of_PBEsol's_shift_eV": {"initial_state": 0.29, "final_state": 0.01}}], "agreement_of_the_functionals_on_those_shifts": {"margin": 0.1, "all methods": {"on_each_atom's_sign": {"agree": 3, "disagree": 0, "too_close_to_tell": 2}, "on_each_pair's_order": {"agree": 9, "disagree": 0, "too_close_to_tell": 1}}, "r²SCAN against HSE06": {"on_each_atom's_sign": {"agree": 3, "disagree": 0, "too_close_to_tell": 2}, "on_each_pair's_order": {"agree": 9, "disagree": 0, "too_close_to_tell": 1}, "mean_difference": 0.006, "mean_absolute_difference_as_percent_of_the_mean_size": 6.2, "mean_absolute_difference_in_changes_between_atoms_as_percent_of_their_mean_size": 6.3}, "PBEsol against HSE06": {"on_each_atom's_sign": {"agree": 3, "disagree": 0, "too_close_to_tell": 2}, "on_each_pair's_order": {"agree": 9, "disagree": 0, "too_close_to_tell": 1}, "mean_difference": 0.012, "mean_absolute_difference_as_percent_of_the_mean_size": 14.3, "mean_absolute_difference_in_changes_between_atoms_as_percent_of_their_mean_size": 13.2}}, "PBEsol's initial-state shifts of all the Ga atoms, with no hole": [{"layer": "amorphous InGa₃Zn₂O₈", "bonded_to": "four O", "atoms": 14, "mean_eV": -0.14, "range_eV": [-0.63, 0.36]}, {"layer": "amorphous InGa₃Zn₂O₈", "bonded_to": "five O", "atoms": 13, "mean_eV": -0.01, "range_eV": [-0.55, 0.4]}, {"layer": "amorphous InGa₃Zn₂O₈", "bonded_to": "six O", "atoms": 3, "mean_eV": -0.51, "range_eV": [-0.63, -0.28]}], "median minutes for one hole on 32 CPUs, with each functional starting from the last one's orbitals": {"PBEsol": 6.7, "r²SCAN": 5.5, "HSE06": 79.4}, "run_times": ["single points of the ground state in VASP, in PBEsol, then r²SCAN, then HSE06 (260 atoms): 9,254 s on 32 vCPUs (AMD EPYC).", "single points with a core hole in VASP, in PBEsol, then r²SCAN, then HSE06, 5 runs (260 atoms): 4,574 to 7,200 s each on 32 vCPUs (AMD EPYC, Intel Xeon)."]}